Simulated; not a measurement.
{"formula": "Mg6Pt2Ga", "space_group": "Immm", "property": "plasma frequency and Fermi velocity", "method": {"name": "r²SCAN", "program": "The DFT code and BoltzTraP2 26.3.1", "known_error": "In our tests on 28 metals, its plasma frequencies missed the measured ones by 13% in the median and were mostly too high, most of all in the magnets Fe and FeSn, at 1.7 and 2.6 times the measured."}, "notes": ["BoltzTraP2 interpolated the bands from 5373 irreducible k-points. The sums over the Fermi surface are at 300 K, without spin–orbit coupling. The plasma frequency is Drude's, unscreened. All electrons are taken to have one mean free path λ, which isn't calculated. Correlations that make electrons heavier are left out."], "structure": {"cell": {"a": 8.222, "b": 8.569, "c": 10.043}, "sites": [["Mg", "8l", 0, 0.1857, 0.1528], ["Mg", "8m", 0.3014, 0, 0.2504], ["Mg", "8n", 0.3108, 0.3009, 0], ["Pt", "4e", 0.1992, 0, 0], ["Pt", "4i", 0, 0, 0.3603], ["Ga", "2b", 0, 0.5, 0.5], ["Ga", "2d", 0.5, 0, 0.5]], "relaxed_in": "r²SCAN", "starting_structure": "a guess, made by putting other elements into a known structure and scaling its cell"}, "values": {"plasma_frequency_eV": 4.19, "rms_fermi_velocity_1e5_m_per_s": 5.75, "resistivity_times_mean_free_path_1e-16_ohm_m2": 17.4, "lowest_plasma_frequency_eV": 3.68, "highest_plasma_frequency_eV": 4.67, "resistivity_times_mean_free_path_along_best_axis_1e-16_ohm_m2": 14.3, "resistivity_times_mean_free_path_along_worst_axis_1e-16_ohm_m2": 20.9}, "ground_state": {"method": "r²SCAN", "program": "dft", "energy_above_hull_meV_per_atom": 80, "magnetic_order": "none"}, "notes_on_the_results": {"notes": ["The plasma frequency is 4.67 eV along a, 4.17 along c and 3.68 along b, with a root mean square of 4.19. On their own k-mesh, these sums have 0.40 states per eV and atom at the Fermi level.", "The resistivity times λ is 14.3 × 10⁻¹⁶ Ω m² along a, 18.3 along c and 20.9 along b, with a harmonic mean of 17.4."]}, "run_times": {"this_property": ["r²SCAN single point with band energies, 16 runs (18 atoms, 5×5×5 k-mesh): from 9 s (bands at 46 k-points) to 89 s (bands at 1,075 k-points) on 16 vCPUs, summing to 11 min.", "BoltzTraP2, band interpolation and Boltzmann transport, 5 runs (18 atoms, 7 bands): from 3 s (46 irreducible k-points) to 20 s (1,963 irreducible k-points) on 4 vCPUs (Intel Xeon), summing to 40 s.", "BoltzTraP2, band interpolation and Boltzmann transport (18 atoms, 7 bands, 5,373 irreducible k-points): 1.9 min on 32 vCPUs (AMD EPYC).", "Together these used 4.0 vCPU-hours."]}}